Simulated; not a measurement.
{"material": "P6₃/mmc BN(0001) on Fm-3m CaF₂(111)", "family": "junctions of semiconductors and insulators", "design": {"substrate": "CaF2", "film": "BN", "fit": 1}, "method": "One abrupt interface between two stoichiometric slabs in vacuum, at 0 K, with the film strained to the substrate. Indices are on the axes of each space group's standard setting. Each crystal was relaxed beforehand in r²SCAN+rVV10 in VASP. The learned potential PET-MAD ranked its faces and endings, and with D3 chose the arrangement, and but for magnetic metals and some other magnets set the film's thinning and inner displacements and each slab's far face, which DFT holds as they are. r²SCAN+rVV10 in our DFT code (PAW, 480 eV, dipole correction) relaxed up to 6 Å on each side of the interface, and the same atoms of each slab alone, for up to three pairs of endings. The values are those of the pair with the highest work of separation less the cost of its two cuts, which is the potential's less what the bare slabs gain in DFT. Band edges are those of the unstrained bulk crystals in HSE06, plus any spin–orbit shift from r²SCAN in VASP, lined up by the atoms' potentials in each slab's middle, and followed to the interface along any field there.", "check_against_measurements": {"summary": "The valence offsets were compared with published measurements on 103 pairs, whatever face was measured, and the conduction offsets on 40, many of them derived from measured gaps. They were 0.91 and 0.93 eV off (root mean square). Half of the valence offsets were within 0.38 eV, but 19 missed by over 1 eV, and the worst by 3.9 eV. Sorted afterwards, those with a face that is said to be made neutral by a partly filled plane, or with a warning of a field, did no better than predicting no change, and those with a gap of over 6 eV were about 1.2 eV off. The work and the dipole are unchecked. About a fifth of the library was added after this comparison: most of its magnets, ordered alloys and semimetals, every crystal of over 24 atoms, and those with Pr, Nd or a noble gas.", "properties": {"valence offset": {"bar": "missed, with a mean error in a change of 0.92 eV, against a bar of 0.35 and 1.76 for predicting no change", "least_change_taken_as_resolved": "0.95 eV"}, "conduction offset": {"bar": "missed, with a mean error in a change of 0.70 eV, against a bar of 0.35 and 1.42 for predicting no change", "least_change_taken_as_resolved": "0.95 eV"}}}, "known_limit": "Our DFT code often warns that a k-mesh, which is shifted off Γ, lacks the crystal's symmetry. For 107 bulk crystals with that warning, the HSE06 gaps were within 0.1 eV of VASP's. Its effect on the slabs is untested.", "warnings": ["Nothing tests how far the two crystals would react in time, or whether this interface could be grown. Other faces, endings or oxygen contents can give very different values."], "substrate": {"formula": "CaF2", "space_group": "Fm-3m", "lattice_lengths_A": [5.427, 5.427, 5.427], "face": "(111)", "cells_in_the_ending": 1, "outer_planes_before_relaxing": "F, Ca at 0.8 Å, F at 1.6 Å", "on_the_relaxed_bare_face": "each element's outermost atom lies at a depth of 0.0 Å for F and 0.8 Å for Ca", "hse06_gap_eV": 9.49, "r2scan_rvv10_gap_without_spin_orbit_coupling_eV": 7.94, "spin_orbit_coupling_included": false, "bare_ionisation_energy_eV": 9.65, "bare_electron_affinity_eV": 0.16}, "film": {"formula": "BN", "space_group": "P6_3/mmc", "lattice_lengths_A": [2.502, 2.502, 6.471], "face": "(0001)", "cells_in_the_ending": 1, "outer_planes_before_relaxing": "BN, BN at 3.2 Å", "on_the_relaxed_bare_face": "each element's outermost atom lies at a depth of 0.0 Å for N and 0.0 Å for B", "note": "The lattice lengths are the unstrained crystal's, and the bare levels the strained film's.", "hse06_gap_eV": 5.52, "r2scan_rvv10_gap_without_spin_orbit_coupling_eV": 4.72, "spin_orbit_coupling_included": false, "bare_ionisation_energy_eV": 6.67, "bare_electron_affinity_eV": 1.16}, "fit": "7 cells of BN(0001) on 3 of CaF₂(111), with [5-4-10] along [1-21], in 38.3 Å² and 138 atoms; the film is strained by +0.4% and +0.4% in the plane and +0.5% along its normal", "values": {"valence_offset_eV": 2.73, "conduction_offset_eV": -1.24, "work_of_separation_J_per_m2": 0.28, "shortest_distance_across_A": 2.93, "interface_dipole_eV": -0.25, "alignment": "straddling (type I), with the lower conduction edge in BN and the higher valence edge in BN"}, "standard_errors": {}, "definitions": {"valence_offset_eV": "The film's valence edge less the substrate's.", "conduction_offset_eV": "The film's conduction edge less the substrate's.", "work_of_separation_J_per_m2": "The energy to part the interface into two relaxed slabs, with the film still strained.", "shortest_distance_across_A": "The shortest distance between an atom of the substrate and one of the film.", "interface_dipole_eV": "How far joining raises the film's levels against the substrate's, from where a common vacuum level puts them."}, "search": ["the learned potential PET-MAD, with D3's dispersion, relaxed 32 placings, and has a work of separation of 0.33 J/m² for this one", "CaF₂ ends, before relaxing and in one cell of its face, in F, Ca at 0.8 Å, F at 1.6 Å", "BN ends, before relaxing and in one cell of its face, in BN, BN at 3.2 Å"], "other_endings": [], "bonding": "shortest distance across 2.93 Å (B–F, the film's atom first); contacts within 1.17 times their covalent radii and 0.7 Å of both atoms' shortest: none", "structure": {"cell_A": [[0.0, 6.647, 0.0], [-5.756, -3.323, 0.0], [0.0, 0.0, 50.4]], "symbols": "F Ca F F Ca F F Ca F F Ca F F Ca F F Ca F F Ca F F Ca F F Ca F F Ca F F Ca F F Ca F F Ca F F Ca F F Ca F F Ca F F Ca F F Ca F B N B N B N B N B N B N B N B N B N B N B N B N B N B N B N B N B N B N B N B N B N B N B N B N B N B N B N B N B N B N B N B N B N B N B N B N B N B N B N B N B N B N", "substrate_atoms": 54, "positions_from_the_learned_potential_A": [[-3.83, 0.0, 6.78], [-1.92, 1.11, 7.59], [-3.83, 2.22, 8.38], [-1.92, 1.11, 9.92], [-3.84, 2.21, 10.7], [-3.84, -0.0, 11.49], [-3.84, 2.22, 13.06], [-3.84, 0.0, 13.85], [-1.92, 1.11, 14.63], [-3.84, 0.0, 16.2], [-1.92, 1.11, 16.98], [-3.84, 2.22, 17.76], [-1.92, 1.11, 19.35], [-3.84, 2.22, 20.11], [-3.84, -0.0, 20.93], [-3.84, 2.22, 22.47], [-3.84, -0.0, 23.23], [-1.93, 1.11, 24.09], [-5.75, 3.33, 6.78], [-3.84, 4.43, 7.59], [-5.75, -1.11, 8.38], [-3.84, 4.43, 9.92], [-0.0, 2.21, 10.7], [-5.76, 3.32, 11.49], [-5.76, -1.11, 13.06], [0.0, 0.0, 13.85], [-3.84, 4.43, 14.63], [0.0, 0.0, 16.2], [-3.84, 4.43, 16.98], [-5.76, -1.11, 17.76], [-3.84, -2.22, 19.35], [-0.0, 2.21, 20.11], [-0.01, -0.0, 20.93], [-0.0, 2.22, 22.48], [-0.01, -0.0, 23.24], [-3.85, 4.42, 24.1], [-1.91, 3.33, 6.78], [-5.75, 1.11, 7.59], [-1.91, 5.54, 8.38], [-5.76, 1.11, 9.92], [-1.92, -1.11, 10.7], [-1.92, 3.32, 11.49], [-1.92, 5.54, 13.06], [-1.92, 3.32, 13.85], [-5.76, 1.11, 14.63], [-1.92, 3.32, 16.2], [-5.76, 1.11, 16.98], [-1.92, 5.54, 17.76], [-0.0, 4.43, 19.35], [-1.92, -1.11, 20.1], [-1.92, 3.32, 20.92], [-1.93, -1.11, 22.48], [-1.93, 3.32, 23.23], [-0.0, 4.43, 24.09], [-5.34, 3.02, 43.62], [-4.24, 3.97, 43.62], [-4.24, 3.98, 40.27], [-5.33, 3.04, 40.27], [-5.34, 3.04, 36.9], [-4.24, 3.99, 36.9], [-4.24, 3.99, 33.65], [-5.34, 3.04, 33.65], [-5.33, 3.03, 30.28], [-4.23, 3.98, 30.28], [-4.17, 4.0, 26.91], [-5.26, 3.05, 26.9], [-2.87, 3.5, 43.62], [-1.78, 4.45, 43.62], [-1.77, 4.46, 40.27], [-2.87, 3.51, 40.27], [-2.87, 3.51, 36.9], [-1.77, 4.46, 36.9], [-1.77, 4.46, 33.65], [-2.87, 3.51, 33.65], [-2.86, 3.51, 30.28], [-1.76, 4.46, 30.29], [-1.7, 4.48, 26.95], [-2.8, 3.53, 26.93], [-3.69, 1.12, 43.62], [-2.6, 2.07, 43.62], [-2.59, 2.09, 40.27], [-3.69, 1.14, 40.27], [-3.69, 1.14, 36.9], [-2.6, 2.09, 36.9], [-2.6, 2.09, 33.65], [-3.69, 1.14, 33.65], [-3.68, 1.14, 30.28], [-2.59, 2.09, 30.29], [-2.52, 2.1, 26.94], [-3.62, 1.15, 26.94], [-0.4, 3.97, 43.62], [-5.06, 1.6, 43.62], [-5.06, 1.61, 40.27], [-0.4, 3.98, 40.27], [-0.4, 3.99, 36.9], [-5.06, 1.61, 36.9], [-5.06, 1.61, 33.65], [-0.4, 3.99, 33.65], [-0.39, 3.98, 30.28], [-5.05, 1.61, 30.29], [-4.99, 1.63, 26.94], [-0.33, 4.0, 27.0], [-1.23, 1.6, 43.62], [-0.13, 2.55, 43.62], [-0.13, 2.56, 40.27], [-1.22, 1.61, 40.27], [-1.23, 1.61, 36.9], [-0.13, 2.56, 36.9], [-0.13, 2.56, 33.65], [-1.23, 1.61, 33.65], [-1.22, 1.61, 30.28], [-0.12, 2.56, 30.29], [-0.06, 2.58, 26.98], [-1.15, 1.63, 26.97], [-2.05, -0.78, 43.62], [-0.95, 0.17, 43.62], [-0.95, 0.19, 40.27], [-2.05, -0.76, 40.27], [-2.05, -0.76, 36.9], [-0.95, 0.19, 36.9], [-0.95, 0.19, 33.65], [-2.05, -0.76, 33.65], [-2.04, -0.76, 30.28], [-0.94, 0.19, 30.29], [-0.88, 0.21, 26.93], [-1.97, -0.75, 26.94], [-4.52, -1.25, 43.62], [-3.42, -0.3, 43.62], [-3.42, -0.29, 40.27], [-4.51, -1.24, 40.27], [-4.52, -1.24, 36.9], [-3.42, -0.29, 36.9], [-3.42, -0.29, 33.65], [-4.52, -1.24, 33.65], [-4.5, -1.24, 30.28], [-3.41, -0.29, 30.29], [-3.35, -0.27, 26.95], [-4.44, -1.22, 26.96]], "relaxed_positions_A": [[-3.83, 0.0, 6.78], [-1.92, 1.11, 7.59], [-3.83, 2.22, 8.38], [-1.92, 1.11, 9.92], [-3.84, 2.21, 10.7], [-3.84, -0.0, 11.49], [-3.84, 2.22, 13.06], [-3.84, 0.0, 13.85], [-1.92, 1.11, 14.63], [-3.84, 0.0, 16.2], [-1.92, 1.11, 16.98], [-3.84, 2.22, 17.76], [-1.92, 1.11, 19.33], [-3.84, 2.22, 20.12], [-3.84, -0.0, 20.9], [-3.84, 2.22, 22.45], [-3.84, 0.0, 23.24], [-1.92, 1.11, 24.02], [-5.75, 3.33, 6.78], [-3.84, 4.43, 7.59], [-5.75, -1.11, 8.38], [-3.84, 4.43, 9.92], [-0.0, 2.21, 10.7], [-5.76, 3.32, 11.49], [-5.76, -1.11, 13.06], [0.0, 0.0, 13.85], [-3.84, 4.43, 14.63], [0.0, 0.0, 16.2], [-3.84, 4.43, 16.98], [-5.76, -1.11, 17.76], [-3.84, -2.22, 19.33], [-0.0, 2.21, 20.12], [-0.0, -0.0, 20.91], [-0.0, 2.22, 22.45], [0.0, -0.0, 23.25], [-3.84, 4.43, 24.02], [-1.91, 3.33, 6.78], [-5.75, 1.11, 7.59], [-1.91, 5.54, 8.38], [-5.76, 1.11, 9.92], [-1.92, -1.11, 10.7], [-1.92, 3.32, 11.49], [-1.92, 5.54, 13.06], [-1.92, 3.32, 13.85], [-5.76, 1.11, 14.63], [-1.92, 3.32, 16.2], [-5.76, 1.11, 16.98], [-1.92, 5.54, 17.76], [-0.0, 4.43, 19.33], [-1.92, -1.11, 20.12], [-1.92, 3.32, 20.9], [-1.92, -1.11, 22.45], [-1.92, 3.32, 23.24], [0.0, 4.43, 24.02], [-5.32, 3.02, 43.45], [-4.22, 3.97, 43.45], [-4.22, 3.98, 40.1], [-5.32, 3.03, 40.1], [-5.32, 3.04, 36.73], [-4.22, 3.99, 36.73], [-4.22, 3.99, 33.48], [-5.32, 3.04, 33.48], [-5.31, 3.04, 30.23], [-4.22, 3.99, 30.23], [-4.18, 4.0, 26.89], [-5.28, 3.05, 26.87], [-2.85, 3.5, 43.45], [-1.76, 4.45, 43.45], [-1.75, 4.46, 40.1], [-2.85, 3.51, 40.1], [-2.85, 3.51, 36.73], [-1.76, 4.46, 36.73], [-1.76, 4.46, 33.48], [-2.85, 3.51, 33.48], [-2.85, 3.51, 30.23], [-1.75, 4.46, 30.23], [-1.71, 4.47, 26.95], [-2.81, 3.52, 26.91], [-3.67, 1.12, 43.45], [-2.58, 2.07, 43.45], [-2.57, 2.08, 40.1], [-3.67, 1.14, 40.1], [-3.67, 1.14, 36.73], [-2.58, 2.09, 36.73], [-2.58, 2.09, 33.48], [-3.67, 1.14, 33.48], [-3.67, 1.14, 30.23], [-2.57, 2.09, 30.23], [-2.54, 2.1, 26.93], [-3.64, 1.15, 26.91], [-0.39, 3.97, 43.45], [-5.05, 1.6, 43.45], [-5.04, 1.61, 40.1], [-0.38, 3.98, 40.1], [-0.38, 3.99, 36.73], [-5.04, 1.61, 36.73], [-5.04, 1.61, 33.48], [-0.38, 3.99, 33.48], [-0.38, 3.99, 30.23], [-5.04, 1.61, 30.23], [-5.01, 1.62, 26.92], [-0.35, 4.0, 26.98], [-1.21, 1.6, 43.45], [-0.11, 2.55, 43.45], [-0.11, 2.56, 40.1], [-1.2, 1.61, 40.1], [-1.21, 1.61, 36.73], [-0.11, 2.56, 36.73], [-0.11, 2.56, 33.48], [-1.21, 1.61, 33.48], [-1.2, 1.62, 30.23], [-0.11, 2.56, 30.23], [-0.07, 2.57, 26.97], [-1.17, 1.62, 26.97], [-2.03, -0.78, 43.45], [-0.93, 0.17, 43.45], [-0.93, 0.19, 40.1], [-2.03, -0.76, 40.1], [-2.03, -0.76, 36.73], [-0.93, 0.19, 36.73], [-0.93, 0.19, 33.48], [-2.03, -0.76, 33.48], [-2.03, -0.76, 30.23], [-0.93, 0.19, 30.23], [-0.89, 0.2, 26.93], [-1.99, -0.75, 26.93], [-4.5, -1.25, 43.45], [-3.4, -0.3, 43.45], [-3.4, -0.29, 40.1], [-4.49, -1.24, 40.1], [-4.5, -1.24, 36.73], [-3.4, -0.29, 36.73], [-3.4, -0.29, 33.48], [-4.5, -1.24, 33.48], [-4.49, -1.23, 30.23], [-3.4, -0.28, 30.23], [-3.36, -0.28, 26.94], [-4.46, -1.22, 26.94]], "largest_force_eV_per_A": 0.065}, "run_times": ["structure search with the learned potential PET-MAD and D3 (138 atoms): 498 s on 16 vCPUs (AMD EPYC).", "r²SCAN+rVV10 potentials and edges of a bulk crystal in our DFT code, 2 runs (3 to 4 atoms): 3 to 9 s each on 16 vCPUs (AMD EPYC, Intel Xeon).", "HSE06 band edges of a bulk crystal in our DFT code, 2 runs (3 to 4 atoms): 4 to 5 s each on 16 vCPUs (AMD EPYC, Intel Xeon).", "r²SCAN+rVV10 relaxation of a slab in our DFT code, 3 runs (54 to 138 atoms): 38 to 379 s each on 16 vCPUs (AMD EPYC).", "r²SCAN+rVV10 single point of a slab in our DFT code, 3 runs (54 to 138 atoms): 22 to 148 s each on 16 vCPUs (AMD EPYC)."]}